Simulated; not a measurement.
{"material": "I-42d CuBSe₂(110) on R-3m Cs₂O(0001)", "family": "junctions of semiconductors and insulators", "design": {"substrate": "Cs2O", "film": "CuBSe2", "fit": 1}, "method": "One abrupt interface between two stoichiometric slabs in vacuum, at 0 K, with the film strained to the substrate. Indices are on the axes of each space group's standard setting. Each crystal was relaxed beforehand in r²SCAN+rVV10 in VASP. The learned potential PET-MAD ranked its faces and endings, and with D3 chose the arrangement, and but for magnetic metals and some other magnets set the film's thinning and inner displacements and each slab's far face, which DFT holds as they are. r²SCAN+rVV10 in our DFT code (PAW, 480 eV, dipole correction) relaxed up to 6 Å on each side of the interface, and the same atoms of each slab alone, for up to three pairs of endings. The values are those of the pair with the highest work of separation less the cost of its two cuts, which is the potential's less what the bare slabs gain in DFT. Band edges are those of the unstrained bulk crystals in HSE06, plus any spin–orbit shift from r²SCAN in VASP, lined up by the atoms' potentials in each slab's middle, and followed to the interface along any field there.", "check_against_measurements": {"summary": "The valence offsets were compared with published measurements on 103 pairs, whatever face was measured, and the conduction offsets on 40, many of them derived from measured gaps. They were 0.91 and 0.93 eV off (root mean square). Half of the valence offsets were within 0.38 eV, but 19 missed by over 1 eV, and the worst by 3.9 eV. Sorted afterwards, those with a face that is said to be made neutral by a partly filled plane, or with a warning of a field, did no better than predicting no change, and those with a gap of over 6 eV were about 1.2 eV off. The work and the dipole are unchecked. About a fifth of the library was added after this comparison: most of its magnets, ordered alloys and semimetals, every crystal of over 24 atoms, and those with Pr, Nd or a noble gas.", "properties": {"valence offset": {"bar": "missed, with a mean error in a change of 0.92 eV, against a bar of 0.35 and 1.76 for predicting no change", "least_change_taken_as_resolved": "0.95 eV"}, "conduction offset": {"bar": "missed, with a mean error in a change of 0.70 eV, against a bar of 0.35 and 1.42 for predicting no change", "least_change_taken_as_resolved": "0.95 eV"}}}, "known_limit": "Our DFT code often warns that a k-mesh, which is shifted off Γ, lacks the crystal's symmetry. For 107 bulk crystals with that warning, the HSE06 gaps were within 0.1 eV of VASP's. Its effect on the slabs is untested.", "warnings": ["Nothing tests how far the two crystals would react in time, or whether this interface could be grown. Other faces, endings or oxygen contents can give very different values."], "caution": "Some of these results are doubtful; see the notes after them.", "substrate": {"formula": "Cs2O", "space_group": "R-3m", "lattice_lengths_A": [4.155, 4.155, 19.272], "face": "(0001)", "cells_in_the_ending": 1, "outer_planes_before_relaxing": "Cs, O at 1.5 Å", "on_the_relaxed_bare_face": "each element's outermost atom lies at a depth of 0.0 Å for Cs and 1.5 Å for O", "hse06_gap_eV": 2.27, "r2scan_rvv10_gap_without_spin_orbit_coupling_eV": 1.58, "spin_orbit_coupling_included": true, "bare_ionisation_energy_eV": 2.24, "bare_electron_affinity_eV": -0.03}, "film": {"formula": "CuBSe2", "space_group": "I-42d", "lattice_lengths_A": [5.273, 5.273, 9.643], "face": "(110)", "cells_in_the_ending": 1, "outer_planes_before_relaxing": "CuBSe, Se at 0.3 Å, CuBSe at 2.0 Å, Se at 2.2 Å", "on_the_relaxed_bare_face": "each element's outermost atom lies at a depth of 0.0 Å for Se, 1.0 Å for Cu and 1.1 Å for B", "note": "The lattice lengths are the unstrained crystal's, and the bare levels the strained film's.", "hse06_gap_eV": 2.34, "r2scan_rvv10_gap_without_spin_orbit_coupling_eV": 1.66, "spin_orbit_coupling_included": true, "bare_ionisation_energy_eV": 5.4, "bare_electron_affinity_eV": 3.05}, "fit": "3 cells of CuBSe₂(110) on 7 of Cs₂O(0001), with [1-10] along [10-10], in 104.6 Å² and 183 atoms; the film is strained by +0.5% and −3.5% in the plane and +0.6% along its normal", "values": {"valence_offset_eV": -0.94, "conduction_offset_eV": -0.87, "work_of_separation_J_per_m2": 0.34, "shortest_distance_across_A": 3.48, "interface_dipole_eV": 2.22, "alignment": "staggered (type II), with the lower conduction edge in CuBSe₂ and the higher valence edge in Cs₂O"}, "standard_errors": {}, "definitions": {"valence_offset_eV": "The film's valence edge less the substrate's.", "conduction_offset_eV": "The film's conduction edge less the substrate's.", "work_of_separation_J_per_m2": "The energy to part the interface into two relaxed slabs, with the film still strained.", "shortest_distance_across_A": "The shortest distance between an atom of the substrate and one of the film.", "interface_dipole_eV": "How far joining raises the film's levels against the substrate's, from where a common vacuum level puts them."}, "search": ["the learned potential PET-MAD, with D3's dispersion, relaxed 32 placings, and has a work of separation of 0.53 J/m² for this one", "Cs₂O ends, before relaxing and in one cell of its face, in Cs, O at 1.5 Å", "CuBSe₂ ends, before relaxing and in one cell of its face, in CuBSe, Se at 0.3 Å, CuBSe at 2.0 Å, Se at 2.2 Å"], "other_endings": [], "bonding": "shortest distance across 3.48 Å (Se–Cs, the film's atom first); contacts within 1.17 times their covalent radii and 0.7 Å of both atoms' shortest: Se–Cs 11.5 per nm² at 3.48–4.24 Å, Cu–Cs 2.9 per nm² at 3.88–4.08 Å", "structure": {"cell_A": [[0.0, 7.196, 0.0], [-14.541, -3.598, 0.0], [0.0, 0.0, 50.4]], "symbols": "Cs O Cs Cs O Cs Cs O Cs Cs O Cs Cs O Cs Cs O Cs Cs O Cs Cs O Cs Cs O Cs Cs O Cs Cs O Cs Cs O Cs Cs O Cs Cs O Cs Cs O Cs Cs O Cs Cs O Cs Cs O Cs Cs O Cs Cs O Cs Cs O Cs Se Cu B Se Se Cu B Se Se Cu B Se Se Cu B Se Se Cu B Se Se Cu B Se Se Cu B Se Se Cu B Se Se Cu B Se Se Cu B Se Se Cu B Se Se Cu B Se Se Cu B Se Se Cu B Se Se Cu B Se Se Cu B Se Se Cu B Se Se Cu B Se Se Cu B Se Se Cu B Se Se Cu B Se Se Cu B Se Se Cu B Se Se Cu B Se Se Cu B Se Se Cu B Se Se Cu B Se Se Cu B Se Se Cu B Se Se Cu B Se", "substrate_atoms": 63, "positions_from_the_learned_potential_A": [[-10.38, 3.6, 6.96], [-12.47, 2.41, 8.51], [-10.38, 1.2, 9.97], [-12.46, 2.4, 13.29], [-10.39, 1.2, 14.81], [-12.46, 0.0, 16.32], [-10.36, 1.21, 19.47], [-12.47, 0.01, 20.79], [-12.44, 2.43, 22.59], [-6.23, 3.6, 6.96], [-8.31, 2.41, 8.51], [-6.22, 1.2, 9.97], [-8.31, 2.4, 13.29], [-6.23, 1.2, 14.81], [-8.31, 0.0, 16.32], [-6.27, 1.26, 19.47], [-8.3, 0.01, 20.86], [-8.27, 2.42, 22.64], [-8.3, 0.0, 6.96], [-10.39, -1.18, 8.51], [-8.3, 4.8, 9.97], [-10.39, -1.2, 13.29], [-8.31, 4.8, 14.81], [-10.39, 3.6, 16.32], [-8.27, 4.75, 19.52], [-10.39, 3.56, 20.86], [-10.39, -1.25, 22.38], [-2.07, 3.6, 6.96], [-4.16, 2.41, 8.51], [-2.07, 1.2, 9.97], [-4.15, 2.4, 13.29], [-2.08, 1.2, 14.81], [-4.15, 0.0, 16.32], [-2.01, 1.17, 19.47], [-4.18, 0.03, 20.74], [-4.05, 2.35, 22.46], [-4.15, 0.0, 6.96], [-6.23, -1.18, 8.51], [-4.15, 4.8, 9.97], [-6.23, -1.2, 13.29], [-4.15, 4.8, 14.81], [-6.23, 3.6, 16.32], [-4.21, 4.78, 19.46], [-6.22, 3.6, 21.0], [-6.23, -1.08, 22.49], [-12.46, 0.0, 6.96], [-0.0, 2.41, 8.51], [-12.46, -2.4, 9.97], [-0.0, 2.4, 13.29], [-12.46, -2.4, 14.81], [-14.54, -3.6, 16.32], [-12.5, -2.45, 19.49], [-14.54, -3.57, 21.02], [-14.5, -1.06, 22.48], [-14.54, -3.6, 6.96], [-2.08, 6.01, 8.51], [-14.53, 1.2, 9.97], [-2.08, 6.0, 13.29], [-0.0, 4.8, 14.81], [-2.08, 3.6, 16.32], [-14.53, 1.27, 19.48], [-2.08, 3.61, 20.75], [-2.17, 5.96, 22.47], [-3.19, 5.88, 43.44], [-2.45, 0.62, 42.43], [-2.56, 4.43, 42.34], [-13.23, 2.68, 42.7], [-0.92, 4.27, 41.15], [-4.21, 5.92, 41.29], [-14.31, 2.38, 40.97], [-0.88, 0.5, 40.75], [-13.05, 2.26, 39.27], [-2.07, 4.21, 39.08], [-2.11, 0.65, 39.09], [-3.33, 6.18, 38.97], [-0.91, 0.78, 37.41], [-14.18, 2.43, 37.23], [-4.53, 6.02, 37.23], [-0.9, 4.07, 37.05], [-3.33, 5.87, 35.53], [-2.07, 0.63, 35.35], [-2.11, 4.22, 35.35], [-13.03, 2.58, 35.17], [-0.91, 4.38, 33.65], [-4.49, 6.02, 33.48], [-14.22, 2.43, 33.48], [-0.9, 0.47, 33.3], [-13.02, 2.27, 31.78], [-2.07, 4.23, 31.6], [-2.11, 0.63, 31.6], [-3.33, 6.18, 31.42], [-0.9, 0.79, 29.86], [-14.2, 2.41, 29.76], [-4.53, 6.05, 29.75], [-0.94, 4.07, 29.55], [-3.32, 5.89, 28.07], [-1.75, 0.46, 27.55], [-2.2, 4.16, 27.88], [-13.03, 2.45, 27.68], [-1.12, 4.48, 26.13], [-0.02, 2.44, 26.38], [-0.15, 6.23, 26.55], [-0.7, 0.49, 25.38], [-12.88, -1.31, 43.44], [-12.15, 0.62, 42.43], [-12.26, -2.76, 42.34], [-8.39, -0.92, 42.7], [-10.62, 4.27, 41.15], [-13.9, -1.28, 41.29], [-9.46, -1.22, 40.97], [-10.57, 0.5, 40.75], [-8.21, -1.33, 39.27], [-11.77, 4.21, 39.08], [-11.8, 0.65, 39.09], [-13.02, -1.01, 38.97], [-10.6, 0.78, 37.41], [-9.34, -1.17, 37.23], [-14.22, -1.17, 37.23], [-10.6, 4.07, 37.05], [-13.02, -1.32, 35.53], [-11.76, 0.63, 35.35], [-11.8, 4.22, 35.35], [-8.18, -1.02, 35.17], [-10.6, 4.38, 33.65], [-14.18, -1.17, 33.48], [-9.38, -1.17, 33.48], [-10.6, 0.47, 33.3], [-8.17, -1.32, 31.78], [-11.76, 4.23, 31.6], [-11.8, 0.63, 31.6], [-13.03, -1.02, 31.42], [-10.59, 0.79, 29.86], [-9.34, -1.19, 29.75], [-14.23, -1.15, 29.75], [-10.63, 4.07, 29.55], [-13.01, -1.3, 28.08], [-11.46, 0.49, 27.58], [-11.9, 4.17, 27.88], [-8.19, -1.14, 27.66], [-10.83, -2.68, 26.12], [-9.7, 2.49, 26.38], [-9.87, -0.92, 26.55], [-10.44, 0.55, 25.41], [-8.04, 2.28, 43.44], [-7.3, 4.21, 42.43], [-7.41, 0.84, 42.34], [-3.54, 2.68, 42.7], [-5.77, 0.67, 41.15], [-9.05, 2.32, 41.29], [-4.61, 2.38, 40.97], [-5.73, 4.1, 40.75], [-3.36, 2.26, 39.27], [-6.92, 0.61, 39.08], [-6.95, 4.24, 39.09], [-8.18, 2.58, 38.97], [-5.75, 4.38, 37.41], [-4.49, 2.43, 37.23], [-9.38, 2.43, 37.23], [-5.75, 0.47, 37.05], [-8.17, 2.27, 35.53], [-6.91, 4.23, 35.35], [-6.95, 0.63, 35.35], [-3.33, 2.58, 35.17], [-5.75, 0.78, 33.65], [-9.34, 2.43, 33.48], [-4.53, 2.43, 33.48], [-5.75, 4.07, 33.3], [-3.33, 2.27, 31.78], [-6.91, 0.63, 31.6], [-6.95, 4.22, 31.6], [-8.18, 2.58, 31.42], [-5.75, 4.39, 29.86], [-4.5, 2.41, 29.75], [-9.38, 2.45, 29.75], [-5.79, 0.47, 29.55], [-8.15, 2.3, 28.07], [-6.6, 4.07, 27.55], [-7.05, 0.56, 27.88], [-3.33, 2.44, 27.66], [-5.97, 0.88, 26.13], [-4.87, -1.17, 26.37], [-5.0, 2.63, 26.54], [-5.58, 4.08, 25.38]], "relaxed_positions_A": [[-10.38, 3.6, 6.96], [-12.47, 2.41, 8.51], [-10.38, 1.2, 9.97], [-12.46, 2.4, 13.29], [-10.39, 1.2, 14.81], [-12.46, 0.0, 16.32], [-10.38, 1.21, 19.56], [-12.46, 0.01, 20.93], [-12.46, 2.41, 22.69], [-6.23, 3.6, 6.96], [-8.31, 2.41, 8.51], [-6.22, 1.2, 9.97], [-8.31, 2.4, 13.29], [-6.23, 1.2, 14.81], [-8.31, 0.0, 16.32], [-6.24, 1.25, 19.55], [-8.29, 0.0, 20.94], [-8.28, 2.4, 22.68], [-8.3, 0.0, 6.96], [-10.39, -1.18, 8.51], [-8.3, 4.8, 9.97], [-10.39, -1.2, 13.29], [-8.31, 4.8, 14.81], [-10.39, 3.6, 16.32], [-8.27, 4.75, 19.58], [-10.39, 3.56, 20.99], [-10.38, -1.26, 22.45], [-2.07, 3.6, 6.96], [-4.16, 2.41, 8.51], [-2.07, 1.2, 9.97], [-4.15, 2.4, 13.29], [-2.08, 1.2, 14.81], [-4.15, 0.0, 16.32], [-2.03, 1.16, 19.56], [-4.17, 0.0, 20.9], [-4.07, 2.34, 22.58], [-4.15, 0.0, 6.96], [-6.23, -1.18, 8.51], [-4.15, 4.8, 9.97], [-6.23, -1.2, 13.29], [-4.15, 4.8, 14.81], [-6.23, 3.6, 16.32], [-4.2, 4.76, 19.55], [-6.22, 3.6, 21.11], [-6.26, -1.09, 22.56], [-12.46, 0.0, 6.96], [-0.0, 2.41, 8.51], [-12.46, -2.4, 9.97], [0.0, 2.4, 13.29], [-12.46, -2.4, 14.81], [-14.54, -3.6, 16.32], [-12.5, -2.45, 19.57], [-14.54, -3.59, 21.13], [-14.51, -1.09, 22.55], [-14.54, -3.6, 6.96], [-2.08, 6.01, 8.51], [-14.53, 1.2, 9.97], [-2.08, 6.0, 13.29], [0.0, 4.8, 14.81], [-2.08, 3.6, 16.32], [-14.53, 1.26, 19.56], [-2.07, 3.58, 20.9], [-2.18, 5.94, 22.56], [-3.19, 5.89, 43.48], [-2.46, 0.62, 42.47], [-2.57, 4.44, 42.37], [-13.24, 2.68, 42.73], [-0.93, 4.28, 41.19], [-4.21, 5.93, 41.32], [-14.31, 2.38, 41.0], [-0.89, 0.51, 40.78], [-13.06, 2.27, 39.3], [-2.08, 4.21, 39.11], [-2.11, 0.65, 39.12], [-3.34, 6.19, 39.0], [-0.91, 0.78, 37.44], [-14.19, 2.43, 37.26], [-4.54, 6.03, 37.26], [-0.91, 4.08, 37.08], [-3.33, 5.88, 35.56], [-2.07, 0.63, 35.38], [-2.11, 4.23, 35.38], [-13.03, 2.59, 35.21], [-0.91, 4.38, 33.69], [-4.49, 6.03, 33.51], [-14.23, 2.43, 33.51], [-0.91, 0.48, 33.33], [-13.03, 2.28, 31.81], [-2.07, 4.23, 31.63], [-2.11, 0.63, 31.63], [-3.34, 6.18, 31.45], [-0.92, 0.8, 29.89], [-14.21, 2.42, 29.77], [-4.53, 6.06, 29.77], [-0.94, 4.08, 29.58], [-3.31, 5.89, 28.09], [-1.72, 0.46, 27.56], [-2.19, 4.15, 27.89], [-13.01, 2.45, 27.71], [-1.11, 4.5, 26.16], [-0.03, 2.43, 26.42], [-0.18, 6.26, 26.62], [-0.71, 0.5, 25.4], [-12.89, -1.31, 43.48], [-12.15, 0.62, 42.47], [-12.26, -2.76, 42.37], [-8.39, -0.92, 42.73], [-10.62, 4.28, 41.19], [-13.91, -1.27, 41.32], [-9.47, -1.21, 41.0], [-10.58, 0.51, 40.78], [-8.21, -1.33, 39.3], [-11.77, 4.21, 39.11], [-11.81, 0.65, 39.12], [-13.03, -1.01, 39.0], [-10.61, 0.78, 37.44], [-9.34, -1.17, 37.26], [-14.23, -1.17, 37.26], [-10.6, 4.08, 37.08], [-13.03, -1.32, 35.56], [-11.77, 0.63, 35.38], [-11.81, 4.23, 35.38], [-8.18, -1.01, 35.21], [-10.61, 4.38, 33.69], [-14.19, -1.17, 33.51], [-9.38, -1.17, 33.51], [-10.6, 0.48, 33.33], [-8.18, -1.32, 31.81], [-11.77, 4.23, 31.63], [-11.81, 0.63, 31.63], [-13.03, -1.01, 31.45], [-10.6, 0.8, 29.9], [-9.35, -1.18, 29.76], [-14.23, -1.14, 29.77], [-10.63, 4.08, 29.58], [-13.01, -1.3, 28.11], [-11.42, 0.48, 27.58], [-11.88, 4.16, 27.9], [-8.17, -1.14, 27.69], [-10.82, -2.66, 26.15], [-9.73, 2.48, 26.42], [-9.9, -0.89, 26.63], [-10.45, 0.55, 25.42], [-8.04, 2.29, 43.48], [-7.3, 4.22, 42.47], [-7.42, 0.84, 42.37], [-3.55, 2.68, 42.73], [-5.78, 0.68, 41.19], [-9.06, 2.33, 41.32], [-4.62, 2.38, 41.0], [-5.73, 4.11, 40.78], [-3.37, 2.27, 39.3], [-6.93, 0.61, 39.11], [-6.96, 4.25, 39.12], [-8.18, 2.59, 39.0], [-5.76, 4.38, 37.44], [-4.49, 2.43, 37.26], [-9.38, 2.43, 37.26], [-5.76, 0.48, 37.08], [-8.18, 2.28, 35.56], [-6.92, 4.23, 35.38], [-6.96, 0.63, 35.38], [-3.34, 2.59, 35.21], [-5.76, 0.78, 33.69], [-9.34, 2.43, 33.51], [-4.54, 2.43, 33.51], [-5.76, 4.08, 33.33], [-3.33, 2.28, 31.81], [-6.92, 0.63, 31.63], [-6.96, 4.23, 31.63], [-8.18, 2.59, 31.45], [-5.76, 4.4, 29.89], [-4.51, 2.42, 29.77], [-9.38, 2.46, 29.77], [-5.79, 0.48, 29.58], [-8.15, 2.3, 28.1], [-6.56, 4.07, 27.55], [-7.03, 0.56, 27.89], [-3.32, 2.45, 27.7], [-5.96, 0.91, 26.15], [-4.89, -1.17, 26.4], [-5.03, 2.67, 26.62], [-5.58, 4.09, 25.39]], "largest_force_eV_per_A": 0.02}, "notes_on_the_results": {"warnings": ["The slab of Cs₂O carries a field, by which its levels are put 0.14 eV higher at the interface than in its middle. The values are less sure for that.", "Alone, the slab of Cs₂O has states deep in its gap, as a face that isn't fully reconstructed does. Its bare levels, the dipole and the work may therefore be far from a real surface's, and so may the line-up where the crystals hardly bond.", "The joined cell has next to no gap in r²SCAN, so the offsets depend on how the states there are filled."]}, "run_times": ["structure search with the learned potential PET-MAD and D3 (183 atoms): 293 s on 16 vCPUs (Intel Xeon).", "r²SCAN+rVV10 potentials and edges of a bulk crystal in our DFT code, 2 runs (3 to 8 atoms): 3 to 9 s each on 16 vCPUs (AMD EPYC).", "HSE06 band edges of a bulk crystal in our DFT code, 2 runs (3 to 8 atoms): 13 to 15 s each on 16 vCPUs (AMD EPYC, Intel Xeon).", "r²SCAN+rVV10 relaxation of a slab in our DFT code, 2 runs (120 to 183 atoms): 144 to 1,738 s each on 16 vCPUs (AMD EPYC).", "r²SCAN+rVV10 single point of a slab in our DFT code, 2 runs (120 to 183 atoms): 164 to 828 s each on 16 vCPUs (AMD EPYC).", "r²SCAN+rVV10 relaxation of a slab in our DFT code (63 atoms): 223 s on 16 vCPUs (AMD EPYC).", "r²SCAN+rVV10 single point of a slab in our DFT code (63 atoms): 164 s on 16 vCPUs (AMD EPYC)."]}